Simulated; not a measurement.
{"property": "ideal shear strength", "host": "Hf", "host_structure": "hcp", "load": "shear on (0 0 0 1) along [2 -1 -1 0]", "series": ["Ideal strengths of hcp Hf", "The ideal strength of hcp crystals in shear on (0 0 0 1) along [2 -1 -1 0]"], "definition": "The crystal's (0 0 0 1) planes, whose normal is z, are sheared evenly towards [2 -1 -1 0], which is x, with its atoms and the other five stresses relaxed. The ideal strength is the first peak of the true stress against the engineering strain, along a path that keeps the cell's periodicity and the symmetry that the load leaves. It is an upper bound for a crystal with no defects, and real ones usually fail far below it.", "method": "r²SCAN, PBEsol and RPBE each relaxed the crystal and followed its own path, in VASP 6.6.1 (a patched build), in a cell of 2 atoms with 9,216 k-points and Methfessel–Paxton smearing of 0.16 eV. All values are from plane waves to 600 eV and the PAW dataset Hf_sv_GW. Stresses were corrected for the basis's Pulay stress. An optimiser of ours relaxed whatever the load's symmetry leaves free, until what was left should change the stress by about 1% or 0.02 GPa, though a point, even the peak, can be some 6% high where the crystal is about to give way. The highest point was then nudged, within that symmetry, and relaxed again more tightly. A fall of under 2% or 0.12 GPa isn't counted as a peak. The peak is the highest calculated point, so its strain can be off by half a step, and its stress can be about 2% low. The runs had no spin, and at the highest stress a start from parallel moments found no lower state. r²SCAN's path was tested near its highest stress, and further back if it was unstable there. The test took the phonons by finite displacements (Phonopy), at the 16 wavevectors of a supercell of 32 atoms with 125 k-points, and long waves in every direction from the elastic constants under that stress. It misses instabilities at other wavevectors, and any that has healed by that strain. Wavevectors are in the conventional cell's reciprocal vectors. There is no spin–orbit coupling, zero-point motion or temperature.", "known_errors": "On the cases calculated so far, the main method missed its check against published measurements, most of them taken from abstracts or at second hand: a crystal's lowest limit in shear differed from the stress at an indenter's first pop-in by 38% (1.9 GPa) at the median of 22 crystals, and was the higher in 12, and the order was right in 83% of the pairs whose measurements differ by over 30%. In a sample of cases, a finer k-mesh with less smearing moved most peaks by under 1%, but several metals' by up to 7%. Where a curve pauses, the mesh can also decide whether that pause counts as the first peak, and so change the value severalfold. Single points in a second code, our DFT code, on the same structures gave most peak stresses within 2%, and all over 1 GPa within 6%. A metal's first slope is less certain than its peak. ", "peak_stress_GPa": {"r2SCAN": 6.85, "PBEsol": 5.6, "RPBE": 5.92}, "agreement": "The methods span 1.25 GPa, or 20% of their mean size.", "strain_at_the_peak_percent": {"r2SCAN": 17.5, "PBEsol": 17.5, "RPBE": 17.5}, "how_the_path_ends": {"r2SCAN, PBEsol and RPBE": "The stress passes through a smooth peak."}, "earlier_instability": "In r²SCAN no tested phonon or long wave is clearly unstable at a strain of 17.5%, where the stress is 100% of its highest.", "peak_stress_over_modulus_under_this_load_r2SCAN": 0.11, "unstrained_crystal": {"space_group": "P6_3/mmc (194)", "conventional_cell_to_which_the_indices_refer": {"r2SCAN": {"a_ang": 3.194, "c_ang": 5.037, "gamma": 120.0}, "PBEsol": {"a_ang": 3.159, "c_ang": 4.995, "gamma": 120.0}, "RPBE": {"a_ang": 3.231, "c_ang": 5.106, "gamma": 120.0}}, "modulus_under_this_load_from_the_elastic_constants_r2SCAN_GPa": 62, "the_same_from_a_parabola_through_the_path's_first_three_points_r2SCAN_GPa": 63, "structure_r2SCAN": {"cell_ang": [[3.194, 0.0, 0.0], [-1.597, 2.766, 0.0], [0.0, 0.0, 5.037]], "atoms_ang": ["Hf 0.000 1.844 1.259", "Hf 1.597 0.922 3.778"]}}, "path_r2SCAN": {"columns": ["strain_percent", "stress_GPa", "energy_meV_per_atom", "volume_change_percent", "strain_along_z_percent", "the_Hf–Hf_bond_that_stretches_most_ang"], "rows": ["0.0 | 0.0 | 0.0 | 0.0 | 0.0 | 3.121", "1.4 | 0.87 | 0.8 | 0.0 | 0.0 | 3.14", "3.5 | 2.16 | 5.3 | 0.0 | 0.1 | 3.169", "7.0 | 4.13 | 20.7 | 0.0 | 0.2 | 3.222", "10.5 | 5.61 | 44.6 | -0.1 | 0.5 | 3.279", "14.0 | 6.48 | 74.2 | -0.2 | 0.8 | 3.342", "17.5 | 6.85 | 106.8 | -0.3 | 1.1 | 3.41", "19.2 | 6.77 | 123.3 | -0.4 | 1.3 | 3.446", "21.0 | 6.45 | 139.5 | -0.4 | 1.3 | 3.483"]}, "tests_of_stability_r2SCAN": {"columns": ["strain_percent", "lowest_phonon", "stiffness_of_the_softest_long_wave_GPa"], "rows": ["17.5 | 0.91 THz at q = (0.25, 0.125, 0) | 2.2"]}, "path_PBEsol_strain_percent_and_stress_GPa": "0.0 0.0; 1.4 0.74; 3.5 1.81; 7.0 3.39; 10.5 4.6; 14.0 5.39; 17.5 5.6; 19.2 5.44; 21.0 5.13", "path_RPBE_strain_percent_and_stress_GPa": "0.0 0.0; 1.4 0.78; 3.5 1.92; 7.0 3.63; 10.5 4.91; 14.0 5.68; 17.5 5.92; 19.2 5.78; 21.0 5.46", "at_the_highest_stress_r2SCAN": {"space_group": "C2/c (15)", "stresses_xx_yy_zz_yz_xz_xy_GPa_tension_positive": [-0.01, 0.0, -0.01, 0.0, 6.85, 0.0], "bonds_in_the_cell_with_their_lengths_unstrained_and_here_ang": ["2 Hf–Hf: 3.12 to 3.41", "2 Hf–Hf: 3.12 to 3.11", "6 Hf–Hf: 3.19 to 3.17", "2 Hf–Hf: 3.12 to 2.97"], "structure": {"cell_ang": [[3.168, 0.0, 0.0], [-1.584, 2.749, 0.0], [0.881, 0.0, 5.093]], "atoms_ang": ["Hf 0.220 1.885 1.273", "Hf 2.245 0.864 3.820"]}}, "run_times": ["r²SCAN relaxation of the crystal, in VASP (2 atoms): 469 s on 16 vCPUs (AMD EPYC).", "r²SCAN relaxations along the path, in VASP, 3 runs (2 atoms): 1,471 to 1,542 s each on 16 vCPUs (AMD EPYC).", "r²SCAN single point at the peak, and a trial of moments, in VASP (2 atoms): 2,255 s on 16 vCPUs (AMD EPYC).", "r²SCAN phonons and stiffness of the unstrained crystal, in VASP (36 atoms): 7,077 s on 32 vCPUs (AMD EPYC).", "r²SCAN phonons and stiffness of the strained crystal, in VASP (32 atoms): 11,700 s on 32 vCPUs (AMD EPYC).", "PBEsol relaxation of the crystal, in VASP (2 atoms): 74 s on 16 vCPUs (AMD EPYC).", "PBEsol relaxations along the path, in VASP, 2 runs (2 atoms): 722 to 1,330 s each on 16 vCPUs (AMD EPYC, Intel Xeon).", "RPBE relaxation of the crystal, in VASP (2 atoms): 74 s on 16 vCPUs (AMD EPYC).", "RPBE relaxations along the path, in VASP, 2 runs (2 atoms): 321 to 1,205 s each on 16 vCPUs (AMD EPYC)."]}